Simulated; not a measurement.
{"material": "Pm-3m Ni₃Si(110) on Pnma Cd₂GeAs₄(001)", "family": "metals on semiconductors and insulators", "design": {"substrate": "Cd2GeAs4", "film": "Ni3Si", "fit": 1}, "method": "One abrupt interface between two stoichiometric slabs in vacuum, at 0 K, with the film strained to the substrate. Indices are on the axes of each space group's standard setting. Each crystal was relaxed beforehand in r²SCAN+rVV10 in VASP. The learned potential PET-MAD ranked its faces and endings, and with D3 chose the arrangement, and but for magnetic metals and some other magnets set the film's thinning and inner displacements and each slab's far face, which DFT holds as they are. r²SCAN+rVV10 in our DFT code (PAW, 480 eV, dipole correction) relaxed up to 6 Å on each side of the interface, and the same atoms of each slab alone, for up to three pairs of endings. The values are those of the pair with the highest work of separation less the cost of its two cuts, which is the potential's less what the bare slabs gain in DFT. Band edges are those of the unstrained bulk crystals in HSE06, plus any spin–orbit shift, lined up by the atoms' potentials in each slab's middle, and followed to the interface along any field there. The spin–orbit shifts of Cd₂GeAs₄ are from r²SCAN in VASP.", "check_against_measurements": {"summary": "The barriers were compared with published measurements on 249 pairs, whatever face was measured and with a pair's two barriers related by its measured gap, and were 0.45 eV off for electrons and 0.53 for holes (root mean square), with the largest misses on wide gaps. Their differences between two substrates under one metal beat predicting none, though for electrons only narrowly without the gaps of over 5 eV, but those between two metals on one substrate didn't: they were 0.44 eV off against 0.38, though 70% of those measured at 0.2 eV or more had the right sign. The works were compared with those of 62 pairs, mostly from liquid drops on ceramics or glass and then raised by 28% (the median by which the solid metals' calculated surface energies exceed their liquids' measured surface tensions), and were 0.76 J/m² too high on average, most of all on nitrides, SiC and diamond, and their differences were worse than predicting none (1.04 against 0.54 J/m²). The dipole is unchecked. Where two metals' barriers were calculated to differ by 0.65 eV or more, the measured difference was typically a third of that, so a ranking of metals is the calculation's, and may not hold in real contacts. The 25 electron barriers that were calculated at 0.6 eV or less, with 1.5 eV or more for holes, were 0.5 eV too low on average. About a fifth of the library was added after this comparison: most of its magnets, ordered alloys and semimetals, every crystal of over 24 atoms, and those with Pr, Nd or a noble gas. Eleven electron barriers with those metals, seven of them Cr's, were then 0.77 eV off, or 0.43 without Cr on BN, which was 2.2 eV too low. Three more were stopped unfinished.", "properties": {"electron barrier": {"bar": "missed, with an error in a change of substrate of 0.63 eV, against a bar of 0.40 and 1.31 for predicting no change", "least_change_taken_as_resolved": "0.65 eV"}, "hole barrier": {"bar": "missed, with an error in a change of substrate of 0.80 eV, against a bar of 0.40 and 1.71 for predicting no change", "least_change_taken_as_resolved": "0.8 eV"}}, "failed": {"a barrier's change between two metals on one substrate": "an error of 0.44 eV, against a bar of 0.40 and 0.38 for predicting no change", "work of separation": "an error in a change of 1.04 J/m², against a bar of 0.45 and 0.54 for predicting no change"}}, "known_limit": "Against measurements of liquid metals on crystals with a gap, this method's works of separation did worse than predicting no change. They are those of ideal, clean faces, and can be many times the measured ones, above all on diamond, SiC and nitrides.", "warnings": ["Only those faces of Cd₂GeAs₄ that have small cells were tried, so it may have one of lower energy.", "Nothing tests how far the two crystals would react in time, or whether this interface could be grown. Other faces, endings or oxygen contents can give very different values."], "caution": "Some of these results are doubtful; see the notes after them.", "substrate": {"formula": "Cd2GeAs4", "space_group": "Pnma", "lattice_lengths_A": [7.23, 7.416, 12.73], "face": "(001)", "cells_in_the_ending": 1, "outer_planes_before_relaxing": "As₂, Cd₂ at 0.6 Å, GeAs at 1.2 Å, As at 1.7 Å", "on_the_relaxed_bare_face": "each element's outermost atom lies at a depth of 0.0 Å for As, 1.2 Å for Cd and 1.3 Å for Ge", "hse06_gap_eV": 0.73, "r2scan_rvv10_gap_without_spin_orbit_coupling_eV": 0.57, "spin_orbit_coupling_included": true, "bare_ionisation_energy_eV": 4.81, "bare_electron_affinity_eV": 4.08}, "film": {"formula": "Ni3Si", "space_group": "Pm-3m", "lattice_lengths_A": [3.458, 3.458, 3.458], "face": "(110)", "cells_in_the_ending": 1, "outer_planes_before_relaxing": "Ni₂, NiSi at 1.2 Å, Ni₂ at 2.4 Å", "on_the_relaxed_bare_face": "each element's outermost atom lies at a depth of 0.0 Å for Ni and 1.0 Å for Si", "note": "The lattice lengths are the unstrained crystal's, and the bare levels the strained film's.", "bare_work_function_eV": 4.24}, "fit": "6 cells of Ni₃Si(110) on 2 of Cd₂GeAs₄(001), with [001] along [100], in 107.2 Å² and 232 atoms; the film is strained by +4.5% and +1.1% in the plane and −1.6% along its normal", "values": {"electron_barrier_eV": 0.63, "hole_barrier_eV": 0.1, "work_of_separation_J_per_m2": 2.55, "shortest_distance_across_A": 2.33, "interface_dipole_eV": -0.47}, "standard_errors": {"electron_barrier_eV": 0.2, "hole_barrier_eV": 0.2, "interface_dipole_eV": 0.2}, "definitions": {"electron_barrier_eV": "The substrate's conduction edge less the Fermi level.", "hole_barrier_eV": "The Fermi level less the substrate's valence edge.", "work_of_separation_J_per_m2": "The energy to part the interface into two relaxed slabs, with the film still strained.", "shortest_distance_across_A": "The shortest distance between an atom of the substrate and one of the film.", "interface_dipole_eV": "How far joining raises the film's levels against the substrate's, from where a common vacuum level puts them.", "standard_errors": "Rough allowances for tied endings, a field in a slab, charge in r²SCAN's bands or a semimetal's gap on the k-mesh. They aren't statistical, and leave out the method's own error."}, "search": ["the learned potential PET-MAD, with D3's dispersion, relaxed 30 placings of 3 pairs of endings, and has a work of separation of 2.62 J/m² for this one", "Cd₂GeAs₄ ends, before relaxing and in one cell of its face, in As₂, Cd₂ at 0.6 Å, GeAs at 1.2 Å, As at 1.7 Å", "Ni₃Si ends, before relaxing and in one cell of its face, in Ni₂, NiSi at 1.2 Å, Ni₂ at 2.4 Å"], "other_endings": null, "bonding": "shortest distance across 2.33 Å (Ni–As, the film's atom first); contacts within 1.17 times their covalent radii and 0.7 Å of both atoms' shortest: Ni–As 26.1 per nm² at 2.33–2.65 Å, Ni–Ge 3.7 per nm² at 2.33–2.40 Å, Si–As 1.9 per nm² at 2.49 Å, Ni–Cd 13.1 per nm² at 2.58–2.87 Å", "structure": {"cell_A": [[7.23, 0.0, 0.0], [0.0, 14.833, 0.0], [0.0, 0.0, 50.4]], "symbols": "As As Cd Cd Ge As As As As Ge Cd Cd As As As As Cd Cd Ge As As As As Ge Cd Cd As As As As Cd Cd Ge As As As As Ge Cd Cd As As As As Cd Cd Ge As As As As Ge Cd Cd As As As As Cd Cd Ge As As As As Ge Cd Cd As As As As Cd Cd Ge As As As As Ge Cd Cd As As As As Cd Cd Ge As As As As Ge Cd Cd As As As As Cd Cd Ge As As As As Ge Cd Cd As As Ni Si Ni Ni Ni Si Ni Ni Ni Si Ni Ni Ni Si Ni Ni Ni Si Ni Ni Ni Si Ni Ni Ni Si Ni Ni Ni Si Ni Ni Ni Si Ni Ni Ni Si Ni Ni Ni Si Ni Ni Ni Si Ni Ni Ni Si Ni Ni Ni Si Ni Ni Ni Si Ni Ni Ni Si Ni Ni Ni Si Ni Ni Ni Si Ni Ni Ni Si Ni Ni Ni Si Ni Ni Ni Si Ni Ni Ni Si Ni Ni Ni Si Ni Ni Ni Si Ni Ni Ni Si Ni Ni Ni Si Ni Ni Ni Si Ni Ni Ni Si Ni Ni Ni Si Ni Ni Ni Si Ni Ni", "substrate_atoms": 112, "positions_from_the_learned_potential_A": [[0.28, 3.78, 7.54], [0.27, 7.35, 7.54], [2.63, 7.42, 8.67], [2.63, 3.7, 8.68], [6.76, 1.86, 8.85], [6.48, 5.56, 8.89], [4.38, 1.85, 9.42], [2.92, 5.56, 10.59], [0.81, 1.85, 10.97], [0.54, 5.56, 11.0], [4.31, 0.21, 11.62], [4.31, 3.51, 11.62], [6.9, 3.62, 12.19], [6.9, 0.08, 12.19], [3.29, 3.61, 14.07], [3.29, 0.1, 14.07], [0.67, 0.19, 14.65], [0.67, 3.52, 14.65], [4.19, 5.56, 15.25], [4.44, 1.85, 15.32], [6.56, 5.56, 15.79], [0.68, 1.85, 16.81], [2.79, 5.56, 17.28], [3.04, 1.85, 17.35], [6.56, 7.23, 17.96], [6.56, 3.9, 17.96], [3.94, 3.81, 18.53], [3.94, 7.32, 18.53], [0.33, 3.81, 20.44], [0.33, 7.32, 20.44], [2.95, 7.23, 21.01], [2.95, 3.9, 21.01], [6.65, 1.85, 21.61], [6.4, 5.56, 21.69], [4.29, 1.85, 22.15], [2.94, 5.56, 23.18], [0.83, 1.85, 23.65], [0.58, 5.56, 23.72], [4.28, 0.19, 24.32], [4.28, 3.52, 24.32], [6.91, 3.61, 24.89], [6.91, 0.1, 24.89], [3.31, 3.54, 26.78], [3.29, 0.14, 26.78], [0.71, 0.36, 27.28], [0.73, 3.33, 27.26], [4.17, 5.46, 28.03], [4.48, 1.83, 28.06], [6.52, 5.58, 27.64], [0.67, 1.84, 29.69], [3.08, 4.65, 30.15], [3.01, 1.82, 30.09], [1.87, 6.87, 30.85], [0.34, 4.7, 29.81], [5.64, 3.52, 31.39], [5.55, 6.93, 31.08], [0.28, 11.2, 7.54], [0.27, 14.76, 7.54], [2.63, 0.0, 8.67], [2.63, 11.12, 8.68], [6.76, 9.27, 8.85], [6.48, 12.98, 8.89], [4.38, 9.27, 9.42], [2.92, 12.98, 10.59], [0.81, 9.27, 10.97], [0.54, 12.98, 11.0], [4.31, 7.63, 11.62], [4.31, 10.92, 11.62], [6.9, 11.04, 12.19], [6.9, 7.5, 12.19], [3.29, 11.03, 14.07], [3.29, 7.51, 14.07], [0.67, 7.61, 14.65], [0.67, 10.93, 14.65], [4.19, 12.98, 15.25], [4.44, 9.27, 15.32], [6.56, 12.98, 15.79], [0.68, 9.27, 16.81], [2.79, 12.98, 17.28], [3.04, 9.27, 17.35], [6.56, 14.64, 17.96], [6.56, 11.31, 17.96], [3.94, 11.22, 18.53], [3.94, 14.73, 18.53], [0.33, 11.22, 20.44], [0.33, 14.73, 20.44], [2.95, 14.64, 21.01], [2.95, 11.31, 21.01], [6.65, 9.27, 21.61], [6.4, 12.98, 21.69], [4.29, 9.27, 22.15], [2.94, 12.98, 23.18], [0.83, 9.27, 23.65], [0.58, 12.98, 23.72], [4.28, 7.61, 24.32], [4.28, 10.93, 24.32], [6.91, 11.03, 24.89], [6.91, 7.51, 24.89], [3.22, 11.02, 26.96], [3.22, 7.5, 26.96], [0.58, 7.82, 27.52], [0.59, 10.7, 27.51], [4.17, 13.06, 28.03], [4.45, 9.26, 28.15], [6.51, 12.93, 27.63], [0.68, 9.25, 30.08], [3.08, 13.86, 30.16], [3.28, 9.25, 30.33], [0.33, 13.79, 29.8], [1.87, 11.63, 30.86], [5.54, 11.59, 31.09], [5.68, 0.19, 31.4], [5.54, 1.84, 42.86], [5.54, 14.2, 42.81], [0.12, 12.99, 41.87], [0.12, 0.58, 41.87], [5.54, 14.2, 40.54], [5.54, 1.84, 40.59], [0.11, 0.61, 39.41], [0.12, 12.95, 39.42], [5.54, 1.83, 38.21], [5.54, 14.2, 38.21], [0.14, 12.98, 37.04], [0.12, 0.62, 36.97], [5.54, 14.19, 35.9], [5.56, 1.84, 35.73], [0.05, 0.58, 34.49], [0.13, 12.93, 34.67], [5.56, 1.86, 33.13], [5.51, 14.07, 33.66], [7.08, 13.06, 32.26], [0.67, 0.63, 31.98], [5.54, 11.73, 42.86], [5.54, 9.26, 42.81], [0.12, 8.04, 41.87], [0.12, 10.47, 41.87], [5.54, 9.25, 40.54], [5.54, 11.73, 40.59], [0.11, 10.49, 39.41], [0.12, 8.01, 39.42], [5.54, 11.72, 38.21], [5.54, 9.25, 38.21], [0.1, 8.01, 37.01], [0.1, 10.49, 37.01], [5.53, 9.25, 35.8], [5.53, 11.72, 35.86], [0.14, 10.46, 34.61], [0.15, 8.04, 34.61], [5.53, 11.65, 33.55], [5.54, 9.25, 33.43], [0.02, 8.07, 32.18], [0.01, 10.44, 32.18], [5.54, 6.78, 42.86], [5.54, 4.31, 42.81], [0.12, 3.1, 41.87], [0.12, 5.53, 41.87], [5.54, 4.31, 40.54], [5.54, 6.78, 40.59], [0.11, 5.55, 39.41], [0.12, 3.06, 39.42], [5.54, 6.78, 38.21], [5.54, 4.31, 38.21], [0.13, 3.06, 36.98], [0.14, 5.53, 37.04], [5.54, 4.31, 35.9], [5.54, 6.78, 35.87], [0.13, 5.57, 34.66], [0.06, 3.08, 34.51], [5.53, 6.86, 33.55], [5.52, 4.43, 33.67], [0.62, 3.04, 32.01], [7.08, 5.46, 32.26], [1.92, 1.84, 42.86], [1.92, 14.2, 42.81], [3.73, 12.99, 41.87], [3.73, 0.58, 41.87], [1.92, 14.2, 40.54], [1.92, 1.84, 40.59], [3.73, 0.61, 39.41], [3.73, 12.95, 39.42], [1.92, 1.83, 38.21], [1.92, 14.2, 38.21], [3.7, 12.96, 37.02], [3.72, 0.61, 37.0], [1.92, 14.24, 35.77], [1.92, 1.84, 35.86], [3.83, 0.6, 34.55], [3.7, 12.96, 34.61], [1.97, 1.84, 33.61], [1.92, 14.13, 33.4], [3.96, 13.0, 32.15], [3.43, 0.58, 32.06], [1.92, 11.73, 42.86], [1.92, 9.26, 42.81], [3.73, 8.04, 41.87], [3.73, 10.47, 41.87], [1.92, 9.25, 40.54], [1.92, 11.73, 40.59], [3.73, 10.49, 39.41], [3.73, 8.01, 39.42], [1.92, 11.72, 38.21], [1.92, 9.25, 38.21], [3.74, 8.02, 37.03], [3.74, 10.48, 37.03], [1.92, 9.25, 35.85], [1.92, 11.72, 35.83], [3.68, 10.48, 34.64], [3.68, 8.03, 34.64], [1.9, 11.74, 33.46], [1.93, 9.25, 33.42], [3.81, 8.03, 32.24], [3.82, 10.47, 32.24], [1.92, 6.78, 42.86], [1.92, 4.31, 42.81], [3.73, 3.1, 41.87], [3.73, 5.53, 41.87], [1.92, 4.31, 40.54], [1.92, 6.78, 40.59], [3.73, 5.55, 39.41], [3.73, 3.06, 39.42], [1.92, 6.78, 38.21], [1.92, 4.31, 38.21], [3.72, 3.06, 36.99], [3.7, 5.54, 37.02], [1.93, 4.26, 35.77], [1.92, 6.79, 35.83], [3.7, 5.55, 34.61], [3.83, 3.08, 34.54], [1.9, 6.76, 33.45], [1.92, 4.37, 33.4], [3.4, 3.09, 32.04], [3.99, 5.49, 32.15]], "relaxed_positions_A": [[0.28, 3.78, 7.54], [0.27, 7.35, 7.54], [2.63, 7.42, 8.67], [2.63, 3.7, 8.68], [6.76, 1.86, 8.85], [6.48, 5.56, 8.89], [4.38, 1.85, 9.42], [2.92, 5.56, 10.59], [0.81, 1.85, 10.97], [0.54, 5.56, 11.0], [4.31, 0.21, 11.62], [4.31, 3.51, 11.62], [6.9, 3.62, 12.19], [6.9, 0.08, 12.19], [3.29, 3.61, 14.07], [3.29, 0.1, 14.07], [0.67, 0.19, 14.65], [0.67, 3.52, 14.65], [4.19, 5.56, 15.25], [4.44, 1.85, 15.32], [6.56, 5.56, 15.79], [0.68, 1.85, 16.81], [2.79, 5.56, 17.28], [3.04, 1.85, 17.35], [6.56, 7.23, 17.96], [6.56, 3.9, 17.96], [3.94, 3.81, 18.53], [3.94, 7.32, 18.53], [0.33, 3.81, 20.44], [0.33, 7.32, 20.44], [2.95, 7.23, 21.01], [2.95, 3.9, 21.01], [6.65, 1.85, 21.61], [6.4, 5.56, 21.69], [4.29, 1.85, 22.15], [2.94, 5.56, 23.18], [0.83, 1.85, 23.65], [0.58, 5.56, 23.72], [4.28, 0.19, 24.32], [4.28, 3.52, 24.32], [6.91, 3.61, 24.89], [6.91, 0.1, 24.89], [3.31, 3.55, 26.78], [3.3, 0.14, 26.78], [0.71, 0.4, 27.29], [0.71, 3.29, 27.28], [4.19, 5.46, 28.02], [4.52, 1.84, 28.03], [6.55, 5.58, 27.69], [0.71, 1.84, 29.75], [3.16, 4.66, 30.16], [3.08, 1.84, 30.11], [1.87, 6.85, 30.85], [0.42, 4.65, 29.84], [5.62, 3.54, 31.36], [5.55, 6.99, 31.09], [0.28, 11.2, 7.54], [0.27, 14.76, 7.54], [2.63, 0.0, 8.67], [2.63, 11.12, 8.68], [6.76, 9.27, 8.85], [6.48, 12.98, 8.89], [4.38, 9.27, 9.42], [2.92, 12.98, 10.59], [0.81, 9.27, 10.97], [0.54, 12.98, 11.0], [4.31, 7.63, 11.62], [4.31, 10.92, 11.62], [6.9, 11.04, 12.19], [6.9, 7.5, 12.19], [3.29, 11.03, 14.07], [3.29, 7.51, 14.07], [0.67, 7.61, 14.65], [0.67, 10.93, 14.65], [4.19, 12.98, 15.25], [4.44, 9.27, 15.32], [6.56, 12.98, 15.79], [0.68, 9.27, 16.81], [2.79, 12.98, 17.28], [3.04, 9.27, 17.35], [6.56, 14.64, 17.96], [6.56, 11.31, 17.96], [3.94, 11.22, 18.53], [3.94, 14.73, 18.53], [0.33, 11.22, 20.44], [0.33, 14.73, 20.44], [2.95, 14.64, 21.01], [2.95, 11.31, 21.01], [6.65, 9.27, 21.61], [6.4, 12.98, 21.69], [4.29, 9.27, 22.15], [2.94, 12.98, 23.18], [0.83, 9.27, 23.65], [0.58, 12.98, 23.72], [4.28, 7.61, 24.32], [4.28, 10.93, 24.32], [6.91, 11.03, 24.89], [6.91, 7.51, 24.89], [3.24, 11.01, 26.97], [3.24, 7.5, 26.97], [0.6, 7.81, 27.51], [0.6, 10.71, 27.51], [4.19, 13.05, 28.02], [4.49, 9.26, 28.15], [6.54, 12.95, 27.68], [0.67, 9.26, 30.11], [3.15, 13.85, 30.16], [3.28, 9.26, 30.33], [0.41, 13.86, 29.84], [1.87, 11.66, 30.85], [5.55, 11.52, 31.08], [5.63, 0.14, 31.36], [5.53, 1.84, 42.88], [5.54, 14.2, 42.83], [0.11, 12.99, 41.89], [0.11, 0.58, 41.89], [5.53, 14.2, 40.56], [5.54, 1.84, 40.61], [0.11, 0.61, 39.44], [0.11, 12.96, 39.44], [5.53, 1.84, 38.23], [5.53, 14.2, 38.23], [0.15, 12.97, 37.05], [0.12, 0.61, 37.0], [5.54, 14.17, 35.93], [5.54, 1.84, 35.78], [0.02, 0.6, 34.53], [0.12, 12.94, 34.66], [5.54, 1.84, 33.13], [5.52, 14.09, 33.68], [7.03, 13.03, 32.24], [0.54, 0.64, 32.11], [5.53, 11.73, 42.88], [5.54, 9.26, 42.83], [0.11, 8.04, 41.89], [0.11, 10.47, 41.89], [5.53, 9.26, 40.56], [5.54, 11.73, 40.61], [0.11, 10.5, 39.44], [0.11, 8.01, 39.44], [5.53, 11.73, 38.23], [5.53, 9.25, 38.23], [0.1, 8.02, 37.03], [0.09, 10.49, 37.02], [5.53, 9.25, 35.8], [5.53, 11.72, 35.89], [0.17, 10.47, 34.62], [0.17, 8.03, 34.62], [5.53, 11.63, 33.57], [5.54, 9.25, 33.45], [0.05, 8.07, 32.21], [0.05, 10.45, 32.2], [5.53, 6.79, 42.88], [5.54, 4.32, 42.83], [0.11, 3.1, 41.89], [0.11, 5.53, 41.89], [5.53, 4.31, 40.56], [5.54, 6.78, 40.61], [0.11, 5.55, 39.44], [0.11, 3.07, 39.44], [5.53, 6.78, 38.23], [5.53, 4.31, 38.23], [0.12, 3.06, 37.0], [0.15, 5.54, 37.05], [5.54, 4.33, 35.93], [5.53, 6.79, 35.89], [0.12, 5.56, 34.66], [0.02, 3.08, 34.54], [5.53, 6.88, 33.57], [5.52, 4.42, 33.68], [0.54, 3.04, 32.11], [7.03, 5.48, 32.23], [1.92, 1.84, 42.88], [1.92, 14.2, 42.83], [3.73, 12.99, 41.89], [3.73, 0.58, 41.89], [1.92, 14.2, 40.56], [1.92, 1.84, 40.61], [3.73, 0.61, 39.44], [3.73, 12.96, 39.44], [1.92, 1.84, 38.23], [1.92, 14.2, 38.23], [3.69, 12.96, 37.03], [3.72, 0.61, 37.01], [1.92, 14.25, 35.76], [1.92, 1.84, 35.9], [3.84, 0.61, 34.57], [3.7, 12.97, 34.62], [1.95, 1.84, 33.66], [1.89, 14.14, 33.41], [4.04, 13.01, 32.15], [3.4, 0.58, 32.12], [1.92, 11.73, 42.88], [1.92, 9.26, 42.83], [3.73, 8.04, 41.89], [3.73, 10.47, 41.89], [1.92, 9.26, 40.56], [1.92, 11.73, 40.61], [3.73, 10.5, 39.44], [3.73, 8.01, 39.44], [1.92, 11.73, 38.23], [1.92, 9.25, 38.23], [3.74, 8.02, 37.04], [3.74, 10.49, 37.04], [1.91, 9.26, 35.88], [1.92, 11.72, 35.85], [3.66, 10.49, 34.65], [3.66, 8.02, 34.65], [1.91, 11.79, 33.44], [1.93, 9.25, 33.46], [3.79, 8.03, 32.26], [3.79, 10.48, 32.26], [1.92, 6.79, 42.88], [1.92, 4.32, 42.83], [3.73, 3.1, 41.89], [3.73, 5.53, 41.89], [1.92, 4.31, 40.56], [1.92, 6.78, 40.61], [3.73, 5.55, 39.44], [3.73, 3.07, 39.44], [1.92, 6.78, 38.23], [1.92, 4.31, 38.23], [3.72, 3.07, 37.01], [3.69, 5.55, 37.03], [1.92, 4.26, 35.77], [1.92, 6.78, 35.85], [3.71, 5.54, 34.62], [3.84, 3.07, 34.57], [1.91, 6.72, 33.44], [1.89, 4.37, 33.41], [3.39, 3.09, 32.12], [4.05, 5.5, 32.15]], "largest_force_eV_per_A": 0.018}, "notes_on_the_results": {"warnings": ["The Fermi level has reached r²SCAN's own valence band, whose carriers hold it back, so the barriers are less sure. The edges are read just behind the relaxed atoms.", "The joined cell has rearranged, moving an atom of Cd in Cd₂GeAs₄ by 2.6 Å, and another search could end elsewhere.", "The crystals have begun to react or mix, and the values include that. These atoms have lost at least half of their shortest bonds to their own crystal, and are bonded to the other: 1 As of Cd₂GeAs₄ (from As to Ni), 1 Ge of Cd₂GeAs₄ (from As to Ni) and 1 As of Cd₂GeAs₄ (from Ge to Ni).", "The comparison with measurements had no search of the whole zone, and took every spin–orbit shift from r²SCAN, so it doesn't test how the edges of Cd₂GeAs₄ are found here."], "why_null": "Values of other_endings that aren't known to be sound are left out."}, "run_times": ["structure search with the learned potential PET-MAD and D3 (232 atoms): 522 s on 16 vCPUs (Intel Xeon).", "r²SCAN+rVV10 potentials and edges of a bulk crystal in our DFT code (28 atoms): 20 s on 16 vCPUs (AMD EPYC).", "HSE06 band edges of a bulk crystal in our DFT code (28 atoms): 53 s on 60 vCPUs (AMD EPYC).", "r²SCAN+rVV10 relaxation of a slab in our DFT code, 7 runs (112 to 232 atoms): 84 to 1,775 s each on 16 vCPUs (AMD EPYC, Intel Xeon).", "r²SCAN+rVV10 single point of a slab in our DFT code, 3 runs (232 atoms): 354 to 861 s each on 60 vCPUs (AMD EPYC, Intel Xeon).", "r²SCAN+rVV10 single point of a slab in our DFT code, 4 runs (112 to 120 atoms): 94 to 228 s each on 16 vCPUs (AMD EPYC, Intel Xeon).", "HSE06 band edges of Cd₂GeAs₄, at listed points and over the zone, in our DFT code (28 atoms): 30 s on 16 vCPUs (AMD EPYC)."]}